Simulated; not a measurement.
{"series": "Core-level shifts of the host's atoms around native defects in monoclinic ZrO₂", "what_changes": "the defect, its site and its charge", "about": "These values are gathered from the members' own records, and the series may have further members that aren't given here. A pair of members is compared in the methods that have both. The methods disagree on it if two put it in opposite orders, each by more than any stated margin, and it's otherwise too close to tell if one is within that margin. Signs are counted likewise. A percentage is null where the mean size is within the margin. Agreement between methods doesn't show that they're right.", "quantities": [{"quantity": "the O 1s shift of any O that is bonded to H, or else of the defect's own O, or else of the one whose bonds it changes most, or if our count of bonds finds none, of the one within 5.5 Å that has the largest initial-state shift, against its own site in the perfect crystal (or, if it's on none, the mean of the sites), in eV", "methods_and_checks": ["Each is a ΔSCF shift in VASP, with a whole core hole, on r²SCAN's structure in a cell of 144 sites, and is positive for a higher binding energy. A small v is a vacancy. This method missed its lab check: r²SCAN's shifts of hosts' atoms were a mean 56% off those measured for the same bonds at surfaces, at interfaces and in films, mostly too large at charged defects and too small at neutral ones, and its shifts of guests were 89% off. That of Si–H in silicon had the wrong sign, and no metal's line was checked."], "members": [{"member": "O_i(+2)", "note": "The O is part of the defect itself, on no site of O's own or sharing one, and has 2 O at 1.47 to 1.49 Å and 2 Zr at 2.29 to 2.60 Å. With the hole the lowest empty level lies only 0.08 eV in r²SCAN and 0.03 eV in PBEsol above the highest filled one, at this k-point, and the far atoms feel only part of the charge that they do of a hole in the perfect crystal (71% in PBEsol). So some charge may have fallen towards that hole, or another final state may lie close by, and this shift is less sure.", "r²SCAN": 5.64, "HSE06": 6.12, "PBEsol": 5.36}, {"member": "O_i(-2)", "note": "The O is part of the defect itself, on no site of O's own or sharing one, and has 3 Zr at 2.09 to 2.20 Å and 5 O at 2.36 to 2.62 Å.", "r²SCAN": -1.33, "HSE06": -1.39, "PBEsol": -1.26}, {"member": "O_i(0)", "note": "The O is part of the defect itself, on no site of O's own or sharing one, and has 1 O at 1.48 Å and 3 Zr at 2.20 to 2.39 Å. The site of O that holds O and O is of kind 2 of 2, which has 3 Zr at 2.05 to 2.16 Å in the perfect crystal.", "r²SCAN": 2.34, "HSE06": 2.46, "PBEsol": 2.25}, {"member": "O_i–O_i(+2)", "note": "The O is part of the defect itself, on no site of O's own or sharing one, and has 2 O at 1.46 to 1.50 Å and 2 Zr at 2.31 to 2.55 Å. With the hole the lowest empty level lies only 0.20 eV in PBEsol above the highest filled one, at this k-point, and the far atoms feel only part of the charge that they do of a hole in the perfect crystal (73% in PBEsol). So some charge may have fallen towards that hole, or another final state may lie close by, and this shift is less sure.", "r²SCAN": 5.34, "HSE06": 5.79, "PBEsol": 5.06}, {"member": "O_i–O_i(-2)", "note": "The O is part of the defect itself, on no site of O's own or sharing one, and has 1 O at 1.44 Å and 4 Zr at 2.09 to 2.74 Å. Another O shifts the other way, by -0.92 eV in r²SCAN.", "r²SCAN": 1.25, "HSE06": 1.28, "PBEsol": 1.24}, {"member": "Zr_i(+2)", "note": "The O is on or near a site of its own, 2.1 Å from the nearest part of the defect, and has 4 Zr at 2.12 to 2.23 Å.", "r²SCAN": 0.75, "HSE06": 0.79, "PBEsol": 0.77}, {"member": "Zr_i(+4)", "note": "The O is on or near a site of its own, 2.0 Å from the nearest part of the defect, and has 4 Zr at 1.98 to 2.28 Å.", "r²SCAN": 1.64, "HSE06": 1.75, "PBEsol": 1.58}, {"member": "Zr_i(0)", "note": "The O is on or near a site of its own, 2.2 Å from the nearest part of the defect, and has 4 Zr at 2.14 to 2.22 Å.", "r²SCAN": 0.12, "HSE06": 0.11, "PBEsol": 0.2}, {"member": "v_O(+2)", "note": "The O is on or near a site of its own, 2.2 Å from the nearest part of the defect, and has 4 Zr at 2.10 to 2.39 Å. It was chosen for its initial-state shift. The empty site of O is of kind 2 of 2, which has 3 Zr at 2.05 to 2.16 Å in the perfect crystal.", "r²SCAN": 0.77, "HSE06": 0.8, "PBEsol": 0.71}, {"member": "v_O(0)", "note": "The O is on or near a site of its own, 2.5 Å from the nearest part of the defect, and has 4 Zr at 2.12 to 2.34 Å. It was chosen for its initial-state shift. The empty site of O is of kind 1 of 2, which has 4 Zr at 2.15 to 2.27 Å in the perfect crystal.", "r²SCAN": 0.09, "HSE06": 0.08, "PBEsol": 0.1}, {"member": "v_O–v_O(0)", "note": "The O is on or near a site of its own, 2.5 Å from the nearest part of the defect, and has 4 Zr at 2.13 to 2.34 Å. It was chosen for its initial-state shift. The empty site of O is of kind 1 of 2, which has 4 Zr at 2.15 to 2.27 Å in the perfect crystal. The empty site of O is of kind 1 of 2, which has 4 Zr at 2.15 to 2.27 Å in the perfect crystal.", "r²SCAN": 0.07, "HSE06": 0.05, "PBEsol": 0.08}, {"member": "v_O–v_Zr(-2)", "note": "The O is on or near a site of its own, 2.1 Å from the nearest part of the defect, and has 2 Zr at 1.94 to 2.02 Å. The empty site of O is of kind 2 of 2, which has 3 Zr at 2.05 to 2.16 Å in the perfect crystal.", "r²SCAN": -1.22, "HSE06": -1.28, "PBEsol": -1.18}, {"member": "v_Zr(-4)", "note": "The O is on or near a site of its own, 2.2 Å from the nearest part of the defect, and has 2 Zr at 1.93 to 2.02 Å.", "r²SCAN": -1.48, "HSE06": -1.56, "PBEsol": -1.44}], "agreement": {"margin": 0.1, "all methods": {"on_each_member's_sign": {"agree": 11, "disagree": 0, "too_close_to_tell": 2}, "on_each_pair's_order": {"agree": 73, "disagree": 0, "too_close_to_tell": 5}}, "HSE06 against r²SCAN": {"on_each_member's_sign": {"agree": 11, "disagree": 0, "too_close_to_tell": 2}, "on_each_pair's_order": {"agree": 74, "disagree": 0, "too_close_to_tell": 4}, "mean_difference": 0.0785, "mean_absolute_difference_as_percent_of_the_mean_size": 6.8, "mean_absolute_difference_in_changes_between_members_as_percent_of_their_mean_size": 7.3}, "PBEsol against r²SCAN": {"on_each_member's_sign": {"agree": 11, "disagree": 0, "too_close_to_tell": 2}, "on_each_pair's_order": {"agree": 73, "disagree": 0, "too_close_to_tell": 5}, "mean_difference": -0.0392, "mean_absolute_difference_as_percent_of_the_mean_size": 4.8, "mean_absolute_difference_in_changes_between_members_as_percent_of_their_mean_size": 5.0}}}, {"quantity": "the Zr 3d shift of the defect's own Zr, or else of the one whose bonds it changes most, or if our count of bonds finds none, of the one within 5.5 Å that has the largest initial-state shift, against its own site in the perfect crystal (or, if it's on none, the mean of the sites), in eV", "methods_and_checks": ["Each is a ΔSCF shift in VASP, with a whole core hole, on r²SCAN's structure in a cell of 144 sites, and is positive for a higher binding energy. A small v is a vacancy. This method missed its lab check: r²SCAN's shifts of hosts' atoms were a mean 56% off those measured for the same bonds at surfaces, at interfaces and in films, mostly too large at charged defects and too small at neutral ones, and its shifts of guests were 89% off. That of Si–H in silicon had the wrong sign, and no metal's line was checked."], "members": [{"member": "O_i(+2)", "note": "The Zr is on or near a site of its own, 2.3 Å from the nearest part of the defect, and has 8 O at 2.05 to 2.29 Å.", "r²SCAN": 0.64, "HSE06": 0.72, "PBEsol": 0.57}, {"member": "O_i(-2)", "note": "The Zr is on or near a site of its own, 2.1 Å from the nearest part of the defect, and has 8 O at 2.06 to 2.39 Å.", "r²SCAN": -0.6, "HSE06": -0.63, "PBEsol": -0.58}, {"member": "O_i(0)", "note": "The Zr is on or near a site of its own, 2.2 Å from the nearest part of the defect, and has 8 O at 2.09 to 2.31 Å. The site of O that holds O and O is of kind 2 of 2, which has 3 Zr at 2.05 to 2.16 Å in the perfect crystal.", "r²SCAN": 0.24, "HSE06": 0.26, "PBEsol": 0.22}, {"member": "O_i–O_i(+2)", "note": "The Zr is on or near a site of its own, 2.2 Å from the nearest part of the defect, and has 8 O at 2.08 to 2.35 Å.", "r²SCAN": 0.61, "HSE06": 0.67, "PBEsol": 0.56}, {"member": "O_i–O_i(-2)", "note": "The Zr is on or near a site of its own, 2.1 Å from the nearest part of the defect, and has 9 O at 2.08 to 2.74 Å.", "r²SCAN": -0.58, "HSE06": -0.6, "PBEsol": -0.57}, {"member": "Zr_i(+2)", "note": "The Zr is part of the defect itself, on no site of Zr's own or sharing one, and has 7 O at 2.12 to 2.48 Å and 2 Zr at 2.56 to 2.82 Å.", "r²SCAN": -1.82, "HSE06": -2.11, "PBEsol": -1.54}, {"member": "Zr_i(+4)", "note": "The Zr is part of the defect itself, on no site of Zr's own or sharing one, and has 7 O at 1.98 to 2.47 Å and 1 Zr at 2.69 Å.", "r²SCAN": 0.39, "HSE06": 0.45, "PBEsol": 0.33}, {"member": "Zr_i(0)", "note": "The Zr is part of the defect itself, on no site of Zr's own or sharing one, and has 7 O at 2.14 to 2.44 Å and 3 Zr at 2.61 to 2.86 Å.", "r²SCAN": -3.87, "HSE06": -4.34, "PBEsol": -3.34}, {"member": "v_O(+2)", "note": "The Zr is on or near a site of its own, 2.3 Å from the nearest part of the defect, and has 6 O at 2.04 to 2.22 Å. The empty site of O is of kind 2 of 2, which has 3 Zr at 2.05 to 2.16 Å in the perfect crystal.", "r²SCAN": 0.48, "HSE06": 0.52, "PBEsol": 0.48}, {"member": "v_O(0)", "note": "The Zr is on or near a site of its own, 2.2 Å from the nearest part of the defect, and has 6 O at 2.05 to 2.26 Å. The empty site of O is of kind 1 of 2, which has 4 Zr at 2.15 to 2.27 Å in the perfect crystal.", "r²SCAN": -0.97, "HSE06": -1.08, "PBEsol": -0.85}, {"member": "v_O–v_O(0)", "note": "The Zr is on or near a site of its own, 2.2 Å from the nearest part of the defect, and has 5 O at 2.04 to 2.22 Å. The empty site of O is of kind 1 of 2, which has 4 Zr at 2.15 to 2.27 Å in the perfect crystal. The empty site of O is of kind 1 of 2, which has 4 Zr at 2.15 to 2.27 Å in the perfect crystal.", "r²SCAN": -1.38, "HSE06": -1.49, "PBEsol": -1.22}, {"member": "v_O–v_Zr(-2)", "note": "The Zr is on or near a site of its own, 2.3 Å from the nearest part of the defect, and has 6 O at 1.93 to 2.27 Å. The empty site of O is of kind 2 of 2, which has 3 Zr at 2.05 to 2.16 Å in the perfect crystal.", "r²SCAN": -0.45, "HSE06": -0.45, "PBEsol": -0.44}, {"member": "v_Zr(-4)", "note": "The Zr is on or near a site of its own, 3.2 Å from the nearest part of the defect, and has 7 O at 1.95 to 2.41 Å. It was chosen for its initial-state shift.", "r²SCAN": -1.02, "HSE06": -1.07, "PBEsol": -0.99}], "agreement": {"margin": 0.1, "all methods": {"on_each_member's_sign": {"agree": 13, "disagree": 0}, "on_each_pair's_order": {"agree": 72, "disagree": 0, "too_close_to_tell": 6}}, "HSE06 against r²SCAN": {"on_each_member's_sign": {"agree": 13, "disagree": 0}, "on_each_pair's_order": {"agree": 74, "disagree": 0, "too_close_to_tell": 4}, "mean_difference": -0.0631, "mean_absolute_difference_as_percent_of_the_mean_size": 10.3, "mean_absolute_difference_in_changes_between_members_as_percent_of_their_mean_size": 11.9}, "PBEsol against r²SCAN": {"on_each_member's_sign": {"agree": 13, "disagree": 0}, "on_each_pair's_order": {"agree": 72, "disagree": 0, "too_close_to_tell": 6}, "mean_difference": 0.0738, "mean_absolute_difference_as_percent_of_the_mean_size": 10.4, "mean_absolute_difference_in_changes_between_members_as_percent_of_their_mean_size": 12.4}}}]}